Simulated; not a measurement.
{"formula": "Mo3MnB3", "space_group": "Cmcm", "property": "magnetocrystalline anisotropy and orbital moments", "method": {"name": "r²SCAN with spin–orbit coupling, in the projected form, by second variation, summed by tetrahedra, without the spins' canting", "program": "dft", "known_error": "On 20 ferromagnetic metals in our tests, given their measured structures and orders, it had the measured easy direction for 16 and the anisotropy constant within a factor of two for 10, but another order can reverse its sign. r²SCAN has no unique form for spins that can tilt. On 60 random magnets with small cells, in the DFT code but with smearing, older PAW data and coarser k-meshes, the spin–orbit part in its multicollinear form, which we trust less, differed from the projected form's by a median of 21%, and had the other sign for 6."}, "notes": ["The anisotropy field is 2K/M, the magnetic hardness is √(K/μ₀M²), and the bound on the energy product is for a coercivity as large as that field.", "The anisotropy is for 0 K, and includes the dipolar energy. We haven't tested the orbital moments against measurements.", "An element's sites are numbered as they come in the structure.", "The remaining notes are on the crystal's structure and ground state.", "A non-collinear magnetic order, of which none was calculated, may be lower.", "r²SCAN can give a metal moments that are too large, or that the real one lacks, and can choose the wrong order."], "caution": "The crystal's structure or ground state is in some doubt; see the notes after the results.", "values": {"anisotropy_constant_MJ_per_m3": 0.83, "anisotropy_energy_meV_per_magnetic_atom": 0.38, "easy_axis": "a", "hard_axis": "c", "direction_is_clear_of_the_k_point_error": true, "anisotropy_field_T": 6.5, "magnetic_hardness_parameter": 3.2, "bound_on_the_energy_product_kJ_per_m3": 20, "spin_magnetisation_T": 0.32, "orbital_moments_μB": {"spins along a": {"Mo1": 0.001, "Mo2": 0.004, "Mn": 0.039}, "spins along b": {"Mo1": -0.007, "Mo2": -0.001, "Mn": 0.029}}}, "structure": {"cell": {"a": 3.152, "b": 8.504, "c": 10.929}, "sites": [["Mo", "4c", 0, 0.0058, 0.25], ["Mo", "8f", 0, 0.2942, 0.1088], ["Mn", "4a", 0, 0, 0], ["B", "4c", 0, 0.7129, 0.25], ["B", "8f", 0, 0.4059, 0.6077]], "relaxed_in": "r²SCAN", "starting_structure": "a guess, made by putting other elements into another crystal's structure, and relaxing or resizing it with learned potentials"}, "ground_state": {"method": "r²SCAN", "program": "dft", "energy_above_hull_meV_per_atom": 53, "magnetic_order": "ferromagnetic", "kind_of_order_is_decided_in_this_method": false}, "notes_on_the_results": {"notes": ["Spin–orbit coupling is added to the collinear state by second variation. In r²SCAN the spin moments within atomic spheres are Mo1 −0.06, Mo2 −0.05, Mn 2.09 μB.", "The easiest direction is a. Spins along b cost 0.379 meV per magnetic atom more, and along c, the hardest, 0.394. The barrier between the first two is K = 0.83 MJ/m³, to within about 0.04 from the k-points and how they are summed.", "In meV per magnetic atom, the energy along b less that along a is made of +0.328 from spin–orbit coupling in second variation with smearing, +0.034 from removing the smearing and +0.016 from the dipolar fields between the atoms (without a sample's shape). Half the change in each element's spin–orbit energy is Mo +0.452, Mn −0.133, B +0.000. That splits what two elements cause together equally between them, and would add up to the first part if second order were exact.", "Orbital moments are means over a site's atoms, projected on orthogonalised (Löwdin) atomic orbitals, in second variation, and positive where parallel to the atom's spin.", "The dipolar part is summed over the spin density of the run without spin–orbit coupling. It leaves out each atom's field on itself, taking an atom to be all the points that lie nearest to it. With touching spheres as the atoms, it would be +0.012 meV per magnetic atom, in place of +0.016.", "In its projected form, r²SCAN sees the spin density only along the direction that is being tested, so a tilt of the spins away from that direction has no exchange field. Symmetry lets the spins cant when they lie along some of these directions. The projected form leaves out the energy of that canting, which can exceed the whole anisotropy, and reverse its sign.", "The finest k-mesh has 2,592 points. The directions' energies are summed on it by tetrahedra, which have no smearing but converge more slowly with the k-mesh. The density, the spin and orbital moments and the elements' shares have a Gaussian smearing of 0.1 eV. The PAW data and the cutoff, of 528 eV, are the defaults of the DFT code.", "The remaining notes are on the crystal's structure and ground state.", "The magnetic order is undecided, since the lowest states are too close to rank with confidence."]}, "run_times": {"this_property": ["r²SCAN single point (14 atoms, 324 k-points, spin-polarised): 43 s on 4 vCPUs (Intel Xeon).", "NumPy and SciPy, dipolar sum over the spin density: 10 s on 4 vCPUs (Intel Xeon).", "r²SCAN single point with force-theorem magnetic anisotropy, continued from the converged state (14 atoms, 324 k-points, 2,592-point k-mesh for the non-self-consistent bands, spin-polarised): 7.6 min on 4 vCPUs (Intel Xeon).", "Together these used 34 vCPU-minutes."]}}